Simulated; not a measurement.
{"reaction": "RhCp(CO)2 + CH3C(O)OH → Rh(CH3C(O)O)(CO)2 + CpH", "what": "Protolysis in the gas: the CH3C(O)O of CH3C(O)OH takes the place of Cp on Rh, and that leaves with its H.", "abbreviations": {"CpH": "cyclopentadiene, C5H6", "Cp": "cyclopentadienyl, C5H5", "CH3C(O)O": "acetate"}, "about": "One reaction of two uncharged molecules in the gas. The first is a precursor for atomic layer or chemical vapour deposition, a fragment of one or the product of its earlier exchanges, and the other a co-reactant, etchant, by-product or radical that it may meet. Such reactions run where doses overlap, and are only analogues of those on a surface. The reaction was listed by rule, so the same pair may react faster in another way, and its molecules may never have been made. Each is taken as a monomer, though some, such as BH3 and many of Al's, dimerise. Formulas show which atoms are joined, and no multiple bonds.", "method": {"program": "PySCF 2.15.1, in Gaussian basis sets with density fitting. Elements beyond Kr have scalar-relativistic core potentials, and lighter ones no relativity.", "search": "The learned potential OrbMol-v2 searched each molecule's shapes, conformers and spins. It sought the path from random guesses with the bonds half made, and by drawing the free molecules together, and followed each saddle down on both sides. Isomers of one complex are taken to interconvert freely.", "structures": "The lowest few forms of each molecule and the lowest path's saddles were relaxed in ωB97X-D3(BJ), in def2-TZVP with def2-SVP on C and H. So were that path's intermediates, and the reactants' complex and the deepest one where the potential binds them by over 34 kJ/mol, in one whole spin. That functional also gave the harmonic vibrations (by finite differences), the dipoles, the Mayer bond orders and the Hirshfeld charges, whose free atoms are spherical, spin-restricted Hartree–Fock ones.", "energies": "Single points on those structures in def2-TZVPD, with no counterpoise correction. ωB97M-V is the main method, and each molecule has the spin that is lowest in it. Open shells are unrestricted, and so is a singlet saddle, pair's complex or molecule with a partly filled d shell, where ωB97X-D3(BJ) finds that lower. Those states were tested for stability only in that functional, from which the others start. The d⁰ molecules of Cr, Ru and Os were tested too, unless a doubt says otherwise, but are taken as open shells only where all four functionals prefer that by 8 kJ/mol or more, since exact exchange favours it. Other singlet molecules are restricted and untested. r²SCAN has no exact exchange, and usually puts barriers too low. Spin–orbit coupling is left out, but for the levels of free O, OH and halogen atoms, which are from separate first-order PBE0 runs in our DFT code.", "CCSD(T)": "On restricted Hartree–Fock orbitals with a frozen core, in def2-TZVPP, plus MP2's change on going to def2-QZVPP. It isn't extrapolated to a complete basis. Transition metals' outer s and p shells, and the d shells of Ga to Br and In to I, are correlated in these valence bases with no counterpoise correction, which overbinds their saddles and complexes (by up to 26 kJ/mol, or 39%, in a few tests in MP2).", "thermal_terms": "Ideal gases at 1 bar, of rigid rotors with unscaled harmonic vibrations, each in one conformer. The entropy of modes under about 100 cm⁻¹ is damped by Grimme's formula. All the methods share these terms.", "rates": "Transition-state theory from the free reactants over each saddle, with Eckart's tunnelling. That is in series with their meeting, as hard spheres 5 Å across, and with the products' parting, by detailed balance with such a meeting (or for a single product, with its falling apart at kT/h). They're forward rates, in the limit of high pressure, with any complex in a steady state. An error of 10 kJ/mol changes one eightfold at 300 °C. The shared entropies' error can be tenfold too, and isn't in the spread."}, "known_errors": ["Against measurements on small molecules, ωB97M-V missed three of our five marks. Its reaction enthalpies are off by 7 kJ/mol on average (8%) in 27 cases with no transition metal, which passed, and by 20 (24%) in 14 with one, which missed. Its 16 rates of abstraction are off threefold on average, which passed. Its 12 other rates are off twentyfold, and their changes between like cases by 106%, which missed. The worst are its only two of transition metals: Ti(NMe2)4 with NH3 is ten million times too slow, for no known reason, and Fe(CO)4 with H2, which changes spin, 20,000 times too fast. Its 20 activation energies are off by 7 kJ/mol (42%), which missed. In that order CCSD(T), which lacks that Ti case, is off by 6%, 16%, elevenfold, eightfold and 21%. Four more cases have no calculated rate. Nearly all the rates are of silanes and germanes, and none is of Mo, W, Ru, Rh or Ir, nor of an exchange between centres, a silylation, an addition to an oxo or a transfer of O.", "In 47 random cases with a rate, most of them small, a separate search from other random starts gave one over ten times higher in 1 (2%), by 300,000 times, and over ten times lower in 2.", "DFT refines only the potential's lowest saddle for a stage, unless that fails. "], "molecules": {"RhCp(CO)2": {"spin": "singlet", "reacting_bonds": ["Rh–C 2.23 Å, order 0.39; summed over that group's 5 donor atoms, 1.68"], "charges_e": ["Rh +0.21"], "dipole_D": 2.34, "symmetry_number": 1}, "CH3C(O)OH": {"spin": "singlet", "reacting_bonds": ["H–O 0.97 Å, order 0.95"], "dipole_D": 1.77, "symmetry_number": 1}, "Rh(CH3C(O)O)(CO)2": {"spin": "singlet", "reacting_bonds": ["Rh–O 2.09 Å, order 0.43; summed over that group's 2 donor atoms, 0.86"], "charges_e": ["Rh +0.27"], "dipole_D": 0.97, "symmetry_number": 2}, "CpH": {"spin": "singlet", "reacting_bonds": ["H–C 1.11 Å, order 0.92"], "dipole_D": 0.49, "symmetry_number": 2}}, "reaction_enthalpy_at_298_K_kJ_mol": {"ωB97M-V": 58.1, "PW6B95-D3(BJ)": 63.3, "PBE0-D3(BJ)": 65.0, "r²SCAN-D4": 53.4, "CCSD(T)": 65.7, "range": "12.3 kJ/mol, 20% of their mean size", "signs": "agree"}, "of_which_zero_point_kJ_mol": -3.2, "reaction_entropy_at_298_K_J_mol_K": -10.2, "ωB97M-V_reaction_free_energy_at_1_bar_kJ_mol": {"100 °C": 61.9, "200 °C": 63.1, "300 °C": 64.3, "400 °C": 65.6}, "paths": [{"whole_spin": "singlet", "tries": 192, "path": "The lowest found. A lower one may exist.", "stages": [{"saddle_between": "the reactants' complex and the products' complex, by descents on the potential, whose saddle is like this one", "imaginary_mode_cm-1": "1508i", "enthalpy_over_the_free_reactants_at_298_K_kJ_mol": {"ωB97M-V": 94.8, "PW6B95-D3(BJ)": 97.8, "PBE0-D3(BJ)": 82.1, "r²SCAN-D4": 64.0, "range": "33.8 kJ/mol, 40% of their mean size", "signs": "agree"}, "of_which_zero_point_kJ_mol": -12.7, "entropy_at_298_K_J_mol_K": -176.9, "parting": ["Rh–C 2.35 Å, order 0.37; summed over that group's 5 donor atoms, 0.78", "H–O 1.25 Å, order 0.43"], "forming": ["Rh–O 2.10 Å, order 0.35; summed over that group's 2 donor atoms, 0.37", "H–C 1.40 Å, order 0.47"], "charge_on_the_first_reactants_atoms_e": 0.09, "structure_Å": "Rh 0.00 0.00 0.00; C 0.83 1.52 1.65; H 0.81 2.42 1.02; C 2.00 0.99 2.27; H 3.03 1.28 2.04; C 1.61 0.03 3.18; H 2.28 -0.57 3.80; C 0.18 -0.16 3.11; H -0.44 -0.49 3.95; C -0.30 0.85 2.17; H -1.33 1.19 2.13; C -0.22 -0.95 -1.62; O -0.34 -1.54 -2.58; C -1.26 1.23 -0.51; O -2.05 2.01 -0.80; C 2.13 -3.69 0.85; H 1.51 -4.42 0.31; H 3.00 -3.43 0.24; H 2.43 -4.15 1.80; C 1.28 -2.47 1.12; O 1.47 -1.45 0.41; O 0.41 -2.55 2.04; H 0.19 -1.40 2.46"}]}], "rates": {"°C": [100, 200, 300, 400], "log10_rate_constant_cm3_per_molecule_and_s": {"ωB97M-V": [-28.3, -25.7, -23.9, -22.6], "PW6B95-D3(BJ)": [-28.8, -26.0, -24.2, -22.8], "PBE0-D3(BJ)": [-26.7, -24.4, -22.8, -21.6], "r²SCAN-D4": [-24.2, -22.4, -21.2, -20.2], "range": [4.6, 3.6, 3.0, 2.6]}, "ωB97M-V_log10_chance_per_collision": [-18.8, -16.2, -14.5, -13.2], "ωB97M-V_limited_at_300_°C_by": "a saddle", "ωB97M-V_tunnelling_factor_at_the_highest_saddle": [5.0, 2.6, 1.9, 1.6]}, "doubts": ["Some of these results are doubtful; see the notes after them."], "notes_on_the_results": {"doubts": ["On the potential the singlet saddle's descent towards the reactants stops in a strained form, about 71 kJ/mol over them. The way between the two wasn't sought, so the barrier may be higher."]}, "run_times": ["search over shapes, conformers and spins, with the learned potential OrbMol-v2, 4 runs (8 to 15 atoms): 20 to 73 s each on 4 vCPUs (AMD EPYC).", "ωB97X-D3(BJ) relaxations and vibrations, and single points in four functionals, in PySCF, 2 runs (12 to 15 atoms): 675 to 1,182 s each on 8 vCPUs (AMD EPYC).", "ωB97X-D3(BJ) relaxations and vibrations, and single points in four functionals, in PySCF, 2 runs (8 to 11 atoms): 142 to 154 s each on 4 vCPUs (AMD EPYC).", "search for a reaction's path, with the learned potential OrbMol-v2, 3 runs (23 atoms): 541 to 1,062 s each on 16 vCPUs (AMD EPYC, Intel Xeon).", "ωB97X-D3(BJ) saddle search and vibrations, and single points in four functionals, in PySCF (23 atoms): 2,507 s on 16 vCPUs (Intel Xeon).", "CCSD(T) in a triple-zeta basis, and MP2 in that and a quadruple-zeta one, in PySCF (15 atoms): 4,717 s on 32 vCPUs (Intel Xeon).", "CCSD(T) in a triple-zeta basis, and MP2 in that and a quadruple-zeta one, in PySCF, 2 runs (8 to 11 atoms): 94 to 295 s each on 8 vCPUs (AMD EPYC).", "CCSD(T) in a triple-zeta basis, and MP2 in that and a quadruple-zeta one, in PySCF (12 atoms): 2,419 s on 16 vCPUs (AMD EPYC)."]}